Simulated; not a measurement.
{"formula": "K4Ru2OF10", "space_group": "I4/mmm", "property": "effective masses", "method": {"name": "r²SCAN without spin–orbit coupling or phonons, as the bare bands' conductivity masses, averaged over each edge's carriers at 300 K", "program": "The DFT code and BoltzTraP2 26.3.1"}, "notes": ["A carrier's mass is the harmonic mean over directions.", "The distance to the next band is the least at one k-point, among the states within 0.1 eV of the edge.", "A density-of-states mass gives the effective density of states at 300 K, and can lie under the conductivity mass where a band isn't parabolic.", "Values are capped at 50 mₑ. A heavier mass is only rough, and the interpolation's noise can make it far too light.", "Coordinates of k are in the reciprocal axes of the conventional cell."], "caution": "Some of these results are doubtful; see the notes after them.", "structure": {"cell": {"a": 6.034, "c": 15.235}, "sites": [["K", "4c", 0, 0.5, 0], ["K", "4d", 0, 0.5, 0.25], ["Ru", "4e", 0, 0, 0.1156], ["O", "2a", 0, 0, 0], ["F", "4e", 0, 0, 0.24], ["F", "16m", 0.2309, 0.2309, 0.1205]], "relaxed_in": "r²SCAN", "starting_structure": "a guess, made by putting other elements into another crystal's structure, and relaxing or resizing it with learned potentials"}, "values": {"electron_mass_mₑ": "over 50", "electron_masses_by_direction_mₑ": {"in the ab plane": "over 50", "along c": 32}, "electron_density_of_states_mass_mₑ": 29, "effective_density_of_conduction_states_at_300_K_per_cm3": 4e+21, "conduction_bottom_at": "zone-boundary point k = (0.5, 0.5, 0)", "distance_to_the_next_conduction_band_eV": 0.0, "hole_mass_mₑ": 13, "hole_masses_by_direction_mₑ": {"in the ab plane": 8.9, "along c": "over 50"}, "hole_density_of_states_mass_mₑ": 15, "effective_density_of_valence_states_at_300_K_per_cm3": 1.5e+21, "valence_top_at": "zone-boundary point k = (0.5, 0.5, 0)", "distance_to_the_next_valence_band_eV": 0.02}, "ground_state": {"method": "r²SCAN", "program": "dft", "energy_above_hull_meV_per_atom": 21, "magnetic_order": "none"}, "notes_on_the_results": {"notes": ["Electrons, whose edge lies at the zone-boundary point k = (0.5, 0.5, 0): 95 mₑ in the ab plane and 31.9 along c, with a harmonic mean of 57. Their density-of-states mass, with all bands and valleys, is 29.4 mₑ. At the edge's own wavevector, the next band lies 0.05 eV higher. Among the states within 0.1 eV of the edge, that vertical distance falls to zero.", "Holes, whose edge lies at the zone-boundary point k = (0.5, 0.5, 0): 8.88 mₑ in the ab plane and 1100 along c, with a harmonic mean of 13.3. Their density-of-states mass, with all bands and valleys, is 15.3 mₑ. At the edge's own wavevector, the next band lies 0.02 eV lower. Among the states within 0.1 eV of the edge, that vertical distance is no smaller.", "The gap of these bands, 0.81 eV, is well under HSE06's with spin–orbit coupling, 1.91, but HSE06 can overstate the gaps of such compounds, so either may be the nearer.", "The remaining notes are on the crystal's structure and ground state.", "At its size, the gap in r²SCAN is typically 20 to 40% too narrow, by our tests, and can be under half the real one."], "on_the_method": {"known_error": "We have no test on bands as narrow as its electrons' and holes', whose masses depend strongly on the functional, and whose real carriers often hop as small polarons."}}, "run_times": {"this_property": ["r²SCAN single point with band energies, 2 runs (17 atoms, 75 k-points): 11 s (bands at 1 k-point) and 24 s (bands at 27 k-points) on 4 vCPUs (Intel Xeon).", "r²SCAN single point with band energies, 3 runs (17 atoms, 75 k-points): from 6 s (bands at 55 k-points) to 31 s (bands at 320 k-points) on 16 vCPUs, summing to 61 s.", "BoltzTraP2, band interpolation and Boltzmann transport (17 atoms, 4 bands, 58 irreducible k-points): 5 s on 4 vCPUs (Intel Xeon).", "Together these used 19 vCPU-minutes."]}}